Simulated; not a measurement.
{"series": "The Σ3 (110)/(114)[1-10] asymmetric tilt boundary in diamond crystals", "what_changes": "the crystal", "about": "These values are gathered from the members' own records, and the series may have further members that aren't given here. A pair of members is compared in the methods that have both. The methods disagree on it if two put it in opposite orders, each by more than any stated margin, and it's otherwise too close to tell if one is within that margin. Signs are counted likewise. A percentage is null where the mean size is within the margin. Agreement between methods doesn't show that they're right.", "quantities": [{"quantity": "the boundary's energy, in J/m²", "methods_and_checks": ["DFT at 0 K in the DFT code, on the lowest form that a search with potentials found, but for any that was set aside. r²SCAN relaxed it, and HSE06 and PBEsol are single points, scaled to their own bulk volumes. The parted faces keep the boundary's repeat, with no larger reconstruction, and may keep part of the boundary. A larger repeat or a further search may find a weaker cut. Our energies of semiconductors' boundaries have no lab check, as we found no usable measurement in Si or Ge."], "members": [{"member": "C", "note": "On average its cut runs about 2 Å to one side of the boundary's plane, so one face may keep most or all of the boundary. The grains are distorted even in their middles (an atom's neighbours lie up to 0.13 Å from their places), so the two boundaries interact. ", "r²SCAN": 2.578, "HSE06": 2.693, "PBEsol": 2.474}, {"member": "Ge", "note": "The grains are distorted even in their middles (an atom's neighbours lie up to 0.15 Å from their places), so the two boundaries interact. ", "r²SCAN": 0.405, "HSE06": 0.41, "PBEsol": 0.328}, {"member": "Si", "note": "On average its cut runs about 2 Å to one side of the boundary's plane, so one face may keep most or all of the boundary. The grains are distorted even in their middles (an atom's neighbours lie up to 0.16 Å from their places), so the two boundaries interact. ", "r²SCAN": 0.455, "HSE06": 0.464, "PBEsol": 0.359}], "agreement": {"margin": 0.02, "all methods": {"on_each_member's_sign": {"agree": 3, "disagree": 0}, "on_each_pair's_order": {"agree": 3, "disagree": 0}}, "HSE06 against r²SCAN": {"on_each_member's_sign": {"agree": 3, "disagree": 0}, "on_each_pair's_order": {"agree": 3, "disagree": 0}, "mean_difference": 0.043, "mean_absolute_difference_as_percent_of_the_mean_size": 3.8, "mean_absolute_difference_in_changes_between_members_as_percent_of_their_mean_size": 5.1}, "PBEsol against r²SCAN": {"on_each_member's_sign": {"agree": 3, "disagree": 0}, "on_each_pair's_order": {"agree": 3, "disagree": 0}, "mean_difference": -0.0923, "mean_absolute_difference_as_percent_of_the_mean_size": 8.1, "mean_absolute_difference_in_changes_between_members_as_percent_of_their_mean_size": 1.2}}}, {"quantity": "the work of separation, in J/m²", "methods_and_checks": ["DFT at 0 K in the DFT code, on the lowest form that a search with potentials found, but for any that was set aside. r²SCAN relaxed it, and HSE06 and PBEsol are single points, scaled to their own bulk volumes. The parted faces keep the boundary's repeat, with no larger reconstruction, and may keep part of the boundary. A larger repeat or a further search may find a weaker cut. Our energies of semiconductors' boundaries have no lab check, as we found no usable measurement in Si or Ge."], "members": [{"member": "C", "note": "On average its cut runs about 2 Å to one side of the boundary's plane, so one face may keep most or all of the boundary. The grains are distorted even in their middles (an atom's neighbours lie up to 0.13 Å from their places), so the two boundaries interact. ", "r²SCAN": 8.26, "HSE06": 9.04, "PBEsol": 8.82}, {"member": "Ge", "note": "The grains are distorted even in their middles (an atom's neighbours lie up to 0.15 Å from their places), so the two boundaries interact. ", "r²SCAN": 1.92, "HSE06": 1.86, "PBEsol": 1.74}, {"member": "Si", "note": "On average its cut runs about 2 Å to one side of the boundary's plane, so one face may keep most or all of the boundary. The grains are distorted even in their middles (an atom's neighbours lie up to 0.16 Å from their places), so the two boundaries interact. ", "r²SCAN": 2.7, "HSE06": 2.68, "PBEsol": 2.52}], "agreement": {"margin": 0.04, "all methods": {"on_each_member's_sign": {"agree": 3, "disagree": 0}, "on_each_pair's_order": {"agree": 3, "disagree": 0}}, "HSE06 against r²SCAN": {"on_each_member's_sign": {"agree": 3, "disagree": 0}, "on_each_pair's_order": {"agree": 3, "disagree": 0}, "mean_difference": 0.233, "mean_absolute_difference_as_percent_of_the_mean_size": 6.7, "mean_absolute_difference_in_changes_between_members_as_percent_of_their_mean_size": 13.2}, "PBEsol against r²SCAN": {"on_each_member's_sign": {"agree": 3, "disagree": 0}, "on_each_pair's_order": {"agree": 3, "disagree": 0}, "mean_difference": 0.0667, "mean_absolute_difference_as_percent_of_the_mean_size": 7.1, "mean_absolute_difference_in_changes_between_members_as_percent_of_their_mean_size": 11.7}}}, {"quantity": "the excess volume, in Å³/Å²", "methods_and_checks": ["DFT at 0 K in the DFT code, on the lowest form that a search with potentials found, but for any that was set aside. r²SCAN relaxed it, and HSE06 and PBEsol are single points, scaled to their own bulk volumes. The parted faces keep the boundary's repeat, with no larger reconstruction, and may keep part of the boundary. A larger repeat or a further search may find a weaker cut. Our energies of semiconductors' boundaries have no lab check, as we found no usable measurement in Si or Ge."], "members": [{"member": "C", "note": "On average its cut runs about 2 Å to one side of the boundary's plane, so one face may keep most or all of the boundary. The grains are distorted even in their middles (an atom's neighbours lie up to 0.13 Å from their places), so the two boundaries interact. ", "r²SCAN": 0.18}, {"member": "Ge", "note": "The grains are distorted even in their middles (an atom's neighbours lie up to 0.15 Å from their places), so the two boundaries interact. ", "r²SCAN": 0.07}, {"member": "Si", "note": "On average its cut runs about 2 Å to one side of the boundary's plane, so one face may keep most or all of the boundary. The grains are distorted even in their middles (an atom's neighbours lie up to 0.16 Å from their places), so the two boundaries interact. ", "r²SCAN": 0.05}]}]}